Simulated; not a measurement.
{"material": "Ruddlesden–Popper Sr₃Zr₂O₇, stress-free", "wanted": "its energy against competing phases", "series": ["Ruddlesden–Popper Sr₃M₂O₇, stress-free: M changes", "Ruddlesden–Popper Srₙ₊₁ZrₙO₃ₙ₊₁, stress-free: n changes", "Ruddlesden–Popper A₃Zr₂O₇, stress-free: A changes"], "method": "Plane-wave PAW DFT in VASP 6.6.1 (a patched build, r10), at 0 K and without spin, in a neutral periodic cell, Sr₆Zr₄O₁₄. It has a cutoff of 600 eV, mostly the GW potentials, a correction for Pulay stress, and 16 k-points, moved a quarter of a step off Γ. The learned potential PET-MAD searched for distortions from 34 shaken starts, and PBEsol relaxed its lowest 2 minima and went on from the lowest. Each functional relaxed the atoms and the lattice itself, and went on downhill wherever a vibration at Γ was unstable, alone or with a strain, whose stiffness was taken from the learned potential. So only distortions with this cell's period were tried. Each other phase has its own search and relaxations, in a cell and on a k-mesh of its own. HSE06's energies are for the r²SCAN+rVV10 structures, as PBEsol's on a fine k-mesh plus the hybrid's change from it on a coarse one.", "definitions": "A formula unit is that of the undoped host, Sr₃Zr₂O₇, with its share of any added or missing atoms. Energies have no zero-point or thermal part, and no surfaces. A cell's framework is the bonds of the cations on Zr's sites, up to 1.3 times each one's mean length. The cell counts as its phase while it keeps most of the ideal framework's bonds, gains few others, and keeps roughly its shape, so it may be tilted, distorted, or rebuilt around a dopant. Coordinations are Hoppe's effective ones. Other compounds of these elements, which weren't tried, may lie lower.", "known_errors": ["These energies have no check against measurements for such oxides.", "In four cases, finer k-meshes moved these energies by up to 1.5 meV per formula unit (6% of that difference), and HSE06's by up to 4 meV (1% of that one).", "The learned potential slightly favours polar forms. Of the first 135 cells that were searched again from another seed, two ended lower, by 1 and 4 meV per formula unit. "], "a_formula_unit_could_split_into": {"perovskite SrZrO₃": 2.0, "rock-salt SrO": 1.0}, "its energy over the compounds into which it could split, in meV per formula unit": {"r²SCAN+rVV10": 129.3, "PBEsol": 70.6, "LDA": 122.7, "HSE06": 48.8, "methods_agree_on_the_sign": "yes"}, "each_phase_in_r²SCAN+rVV10": {"Ruddlesden–Popper": {"space_group": "Cmc2_1", "a_b_c_A": [4.108, 4.108, 20.886], "volume_per_formula_unit_A3": 176.21, "mean_bond_A_and_coordination": {"Sr": [2.618, 6.6], "Zr": [2.096, 6.0]}, "framework's_bonds": {"ideal": 24, "lost": 0, "new": 0}, "largest_shift_from_an_ideal_site_A": 0.46, "HSE06_gap_eV": 5.4}, "perovskite SrZrO₃": {"space_group": "Pnma", "a_b_c_A": [4.103, 4.103, 4.095], "volume_per_formula_unit_A3": 68.93, "mean_bond_A_and_coordination": {"Sr": [2.671, 7.8], "Zr": [2.097, 6.0]}, "framework's_bonds": {"ideal": 24, "lost": 0, "new": 0}, "largest_shift_from_an_ideal_site_A": 0.45, "HSE06_gap_eV": 5.35}, "rock-salt SrO": {"space_group": "Fm-3m", "a_b_c_A": [5.142, 5.142, 5.142], "volume_per_formula_unit_A3": 33.99, "mean_bond_A_and_coordination": {"Sr": [2.571, 6.0]}, "framework's_bonds": {"ideal": 48, "lost": 0, "new": 0}, "largest_shift_from_an_ideal_site_A": 0.0, "HSE06_gap_eV": 4.81}}, "run_times": ["a search with the learned potential PET-MAD, 3 runs (16 to 24 atoms): 47 to 92 s each on 16 vCPUs (AMD EPYC, Intel Xeon).", "PBEsol relaxation in VASP, 7 runs (16 to 24 atoms): 110 to 390 s each on 16 vCPUs (AMD EPYC, Intel Xeon).", "PBEsol forces on displaced atoms in VASP, 7 runs (16 to 24 atoms): 356 to 1,195 s each on 16 vCPUs (AMD EPYC, Intel Xeon).", "r²SCAN+rVV10 relaxation in VASP, 3 runs (16 to 24 atoms): 877 to 1,467 s each on 16 vCPUs (AMD EPYC).", "PBEsol permittivity and Born charges by perturbation theory in VASP, 4 runs (16 to 24 atoms): 721 to 1,077 s each on 16 vCPUs (AMD EPYC).", "r²SCAN+rVV10 forces on displaced atoms in VASP, 8 runs (16 to 24 atoms): 724 to 1,672 s each on 16 vCPUs (AMD EPYC, Intel Xeon).", "r²SCAN+rVV10 relaxation under constant forces in VASP, 2 runs (24 atoms): 1,010 to 1,111 s each on 16 vCPUs (Intel Xeon).", "r²SCAN+rVV10 levels on a fine mesh in VASP (24 atoms): 354 s on 16 vCPUs (AMD EPYC).", "PBEsol relaxation under constant forces in VASP, 2 runs (24 atoms): 256 to 343 s each on 16 vCPUs (AMD EPYC, Intel Xeon).", "PBEsol levels on a fine mesh in VASP, 4 runs (16 to 24 atoms): 141 to 223 s each on 16 vCPUs (AMD EPYC, Intel Xeon).", "LDA relaxation in VASP, 3 runs (16 to 24 atoms): 265 to 420 s each on 16 vCPUs (AMD EPYC).", "LDA forces on displaced atoms in VASP, 5 runs (16 to 24 atoms): 158 to 689 s each on 16 vCPUs (AMD EPYC, Intel Xeon).", "LDA permittivity and Born charges by perturbation theory in VASP (24 atoms): 1,050 s on 16 vCPUs (AMD EPYC).", "LDA relaxation under constant forces in VASP, 2 runs (24 atoms): 309 to 315 s each on 16 vCPUs (AMD EPYC).", "LDA levels on a fine mesh in VASP (24 atoms): 172 s on 16 vCPUs (AMD EPYC).", "HSE06 single point in VASP, 3 runs (16 to 24 atoms): 338 to 872 s each on 32 vCPUs (AMD EPYC).", "dielectric-dependent hybrid single point in VASP (24 atoms): 605 s on 32 vCPUs (AMD EPYC)."]}